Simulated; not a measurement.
{"series": "Ordered monolayers: R–COOH → RCOO* + ½ H₂; bare Cu(111); 5.21 molecules per nm²", "what_changes": "the tail", "about": "These values are gathered from the members' own records, and the series may have further members that aren't given here. A pair of members is compared in the methods that have both. The methods disagree on it if two put it in opposite orders, each by more than any stated margin, and it's otherwise too close to tell if one is within that margin. Signs are counted likewise. A percentage is null where the mean size is within the margin. Agreement between methods doesn't show that they're right.", "quantities": [{"quantity": "the energy of the equation, per molecule, in eV", "methods_and_checks": ["Plane-wave PAW DFT in VASP 6.6.1, at 0 K with no vibrations. rev-vdW-DF2 relaxed the structures, and r²SCAN+rVV10, optB88-vdW and BEEF-vdW are single points on those. These calculations missed our marks against measured monolayers, as their changes of work function are off by 69 to 87%, mostly too negative, and their energies are unchecked. A second, harder search of 55 random layers found a packing over 0.1 eV lower for 3 of them, by up to 0.3 eV (16%). It moved their changes of work function, which depend strongly on the packing, by about 0.14 eV (12%) on average, and by up to 1.6 eV."], "members": [{"member": "R = ethyl", "rev-vdW-DF2": -0.7, "r²SCAN+rVV10": -0.93, "optB88-vdW": -0.88, "BEEF-vdW": -0.41}, {"member": "R = butyl", "rev-vdW-DF2": -0.85, "r²SCAN+rVV10": -1.07, "optB88-vdW": -1.1, "BEEF-vdW": -0.54}, {"member": "R = phenyl", "note": "This layer is overcrowded: in rev-vdW-DF2 that of 4.55 per nm², at -1.00 eV a molecule, is lower even per area.", "rev-vdW-DF2": -0.85, "r²SCAN+rVV10": -1.13, "optB88-vdW": -1.09, "BEEF-vdW": -0.39}, {"member": "R = benzyl", "note": "This layer is overcrowded: in rev-vdW-DF2 that of 4.55 per nm², at -1.02 eV a molecule, is lower even per area.", "rev-vdW-DF2": -0.66, "r²SCAN+rVV10": -0.95, "optB88-vdW": -0.94, "BEEF-vdW": -0.03}, {"member": "R = octyl", "rev-vdW-DF2": -1.19, "r²SCAN+rVV10": -1.41, "optB88-vdW": -1.58, "BEEF-vdW": -0.83}, {"member": "R = 11-aminoundecyl", "rev-vdW-DF2": -1.51, "r²SCAN+rVV10": -1.77, "optB88-vdW": -2.04, "BEEF-vdW": -0.97}, {"member": "R = undec-10-enyl", "rev-vdW-DF2": -1.41, "r²SCAN+rVV10": -1.66, "optB88-vdW": -1.9, "BEEF-vdW": -0.97}, {"member": "R = undecyl", "rev-vdW-DF2": -1.46, "r²SCAN+rVV10": -1.7, "optB88-vdW": -1.96, "BEEF-vdW": -1.01}, {"member": "R = biphenyl-4-yl", "rev-vdW-DF2": -1.13, "r²SCAN+rVV10": -1.42, "optB88-vdW": -1.52, "BEEF-vdW": -0.44}, {"member": "R = dodecyl", "rev-vdW-DF2": -1.55, "r²SCAN+rVV10": -1.78, "optB88-vdW": -2.08, "BEEF-vdW": -1.1}, {"member": "R = octadecyl", "rev-vdW-DF2": -2.08, "r²SCAN+rVV10": -2.33, "optB88-vdW": -2.83, "BEEF-vdW": -1.49}], "agreement": {"margin": 0.1, "all methods": {"on_each_member's_sign": {"agree": 10, "disagree": 0, "too_close_to_tell": 1}, "on_each_pair's_order": {"agree": 43, "disagree": 0, "too_close_to_tell": 12}}, "r²SCAN+rVV10 against rev-vdW-DF2": {"on_each_member's_sign": {"agree": 11, "disagree": 0}, "on_each_pair's_order": {"agree": 47, "disagree": 0, "too_close_to_tell": 8}, "mean_difference": -0.251, "mean_absolute_difference_as_percent_of_the_mean_size": 20.6, "mean_absolute_difference_in_changes_between_members_as_percent_of_their_mean_size": 6.1}, "optB88-vdW against rev-vdW-DF2": {"on_each_member's_sign": {"agree": 11, "disagree": 0}, "on_each_pair's_order": {"agree": 47, "disagree": 0, "too_close_to_tell": 8}, "mean_difference": -0.412, "mean_absolute_difference_as_percent_of_the_mean_size": 33.8, "mean_absolute_difference_in_changes_between_members_as_percent_of_their_mean_size": 38.6}, "BEEF-vdW against rev-vdW-DF2": {"on_each_member's_sign": {"agree": 10, "disagree": 0, "too_close_to_tell": 1}, "on_each_pair's_order": {"agree": 43, "disagree": 0, "too_close_to_tell": 12}, "mean_difference": 0.474, "mean_absolute_difference_as_percent_of_the_mean_size": 38.9, "mean_absolute_difference_in_changes_between_members_as_percent_of_their_mean_size": 29.9}}}, {"quantity": "the change of work function, in eV", "methods_and_checks": ["Plane-wave PAW DFT in VASP 6.6.1, at 0 K with no vibrations. rev-vdW-DF2 relaxed the structures, and r²SCAN+rVV10, optB88-vdW and BEEF-vdW are single points on those. These calculations missed our marks against measured monolayers, as their changes of work function are off by 69 to 87%, mostly too negative, and their energies are unchecked. A second, harder search of 55 random layers found a packing over 0.1 eV lower for 3 of them, by up to 0.3 eV (16%). It moved their changes of work function, which depend strongly on the packing, by about 0.14 eV (12%) on average, and by up to 1.6 eV."], "members": [{"member": "R = ethyl", "rev-vdW-DF2": -1.04, "r²SCAN+rVV10": -1.09, "optB88-vdW": -0.98, "BEEF-vdW": -0.85}, {"member": "R = butyl", "rev-vdW-DF2": -1.06, "r²SCAN+rVV10": -1.11, "optB88-vdW": -0.99, "BEEF-vdW": -0.87}, {"member": "R = phenyl", "note": "This layer is overcrowded: in rev-vdW-DF2 that of 4.55 per nm², at -1.00 eV a molecule, is lower even per area.", "rev-vdW-DF2": -1.67, "r²SCAN+rVV10": -1.76, "optB88-vdW": -1.57, "BEEF-vdW": -1.52}, {"member": "R = benzyl", "note": "This layer is overcrowded: in rev-vdW-DF2 that of 4.55 per nm², at -1.02 eV a molecule, is lower even per area.", "rev-vdW-DF2": -0.82, "r²SCAN+rVV10": -0.87, "optB88-vdW": -0.75, "BEEF-vdW": -0.64}, {"member": "R = octyl", "rev-vdW-DF2": -1.06, "r²SCAN+rVV10": -1.12, "optB88-vdW": -0.99, "BEEF-vdW": -0.87}, {"member": "R = 11-aminoundecyl", "rev-vdW-DF2": -0.66, "r²SCAN+rVV10": -0.73, "BEEF-vdW": -0.47}, {"member": "R = undec-10-enyl", "rev-vdW-DF2": -0.67, "r²SCAN+rVV10": -0.71, "BEEF-vdW": -0.48}, {"member": "R = undecyl", "rev-vdW-DF2": -1.02, "r²SCAN+rVV10": -1.07, "optB88-vdW": -0.96, "BEEF-vdW": -0.83}, {"member": "R = biphenyl-4-yl", "rev-vdW-DF2": -1.78, "r²SCAN+rVV10": -1.87, "optB88-vdW": -1.67, "BEEF-vdW": -1.62}, {"member": "R = dodecyl", "rev-vdW-DF2": -1.05, "r²SCAN+rVV10": -1.1, "optB88-vdW": -1.01, "BEEF-vdW": -0.86}, {"member": "R = octadecyl", "rev-vdW-DF2": -1.03, "r²SCAN+rVV10": -1.08, "optB88-vdW": -0.99, "BEEF-vdW": -0.84}]}]}